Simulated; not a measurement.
{"property": "nucleation of a metal on a surface: a small cluster, flat against heaped", "metal": "Mo", "atoms": 3, "substrate": "bare RuO₂(110)", "series": ["Mo clusters on bare RuO₂(110), by the number of atoms", "Clusters of 3 atoms on bare RuO₂(110), by the metal", "Clusters of 3 Mo atoms, by the substrate"], "slab": "The slab was cut from the bulk crystal, with 3 trilayers. The lowest is held at the bulk's places. Its cell has 108 atoms. This slab's lowest state is magnetic in r²SCAN+rVV10, and more weakly so in RPBE, which wasn't checked against a measurement.", "method": "Plane-wave PAW DFT, with a dipole correction, a 3×3 k-mesh and 0.15 eV of Gaussian smearing, from which the energies are extrapolated to none. PBEsol (cutoff 510 eV) chose the structures. r²SCAN+rVV10 (570 eV) and RPBE (510 eV) relaxed those again wherever they give a value, with no wider search. All are on r²SCAN+rVV10's lattice. In the DFT code each final energy had a search for lower electronic states with collinear spins, which doesn't try every magnetic order. There is no spin–orbit, zero-point or thermal term, and no vibrations were calculated. The free atom is in each method's lowest state, which needn't be the real atom's.", "search": "The learned potentials PET-MAD-S v1.6.0 and PET-OMat-S v1.0.0 (with D3) and a third one relaxed 434 random, grown and altered starts, some of them as deep as the lone adatom, and any that split or came within 4.3 Å of its periodic image was dropped. PBEsol at 450 eV on a 2×2 k-mesh shifted off Γ began to relax 22 of their low structures, and went on with 8, of which 4 had the full settings. A potential also chose some of the relaxations' steps, but every structure here ends on DFT's own forces (at most 0.06 eV/Å, or 0.08 in the other relaxed methods). In r²SCAN+rVV10 and RPBE the lone adatom is a lower one, at another site or spin than the one that is printed, from a separate search for its diffusion in the same cell. The clusters had no such search, so that is left out of the agreement on the binding's sign.", "definitions": "A cluster is heaped if an atom sits on top of others, or stands over 1.2 Å above one and clearly further from the slab, so an upright one counts. Any other is called flat, and can be tilted, puckered or even three-dimensional. Either may be a saddle. One under which a bond of the slab has parted counts apart, as reacted. Reactions, alloying and defects weren't searched for. But for their difference, the energies are of the lower of flat and heaped, and a positive binding is a gain.", "known_errors": "This method missed our own marks against measurements. In r²SCAN+rVV10, dimers' binding on metals had a median error of 47% (0.09 eV; always guessing the measured median gives 34%), too strong in 6 of 14, with the right sign in 10 of 11 changes over 0.1 eV. Lone atoms' binding, nearly all on metals, had a median error of 26% (0.53 eV; always guessing the measured median gives 15%), too strong in 21 of 26, with the right sign in 48 of 62 changes over 0.1 eV. Whether the flat cluster of six is the lower gave the observed wetting in 50 of 59 pairs, and wrongly said 'wets' in 9 and 'does not wet' in 0, while guessing that metals alone are wetted gets 50. No nitride, silica or passivated face was among these. A search of twice the effort from another seed, on 25 random pairs of this sort, ended over 0.1 eV lower for 8 of 129 structures and as much higher for 1 (by at most 1.2 eV, or 11% of that one's binding against free atoms). It found 6 forms that the first hadn't, and missed 3. With a denser mesh (and a metal one layer thicker) or a wider sheet, the binding per atom of 12 clusters of four against free atoms moved by at most 0.09 eV (2%). Heaped less flat moved by at most 0.11 eV (10% of its mean size), but for one case whose new search missed the lowest heap, by 2.0 eV.", "doubts": ["Some of these results are doubtful; see the notes after them."], "energies_eV": {"heaped less flat, for the whole cluster (positive if flat is lower)": {"PBEsol": 1.9, "r²SCAN+rVV10": 1.9}, "binding per atom, against lone adatoms": {"PBEsol": 0.92, "r²SCAN+rVV10": 0.67}, "energy per atom over the bulk metal": {"PBEsol": 0.77, "r²SCAN+rVV10": 0.78}, "binding per atom, against free atoms": {"PBEsol": 6.35, "r²SCAN+rVV10": 5.21}}, "agreement_on_the_sign": {"heaped less flat, for the whole cluster (positive if flat is lower)": "all 2 methods agree"}, "changes_of_form": ["In RPBE the flat cluster didn't converge.", "Of the flat structures that PBEsol followed, 3 reacted with the surface. So the one that is given may be barely stable, or a saddle."], "reacted_over_the_lowest_intact_in_PBEsol_eV": -3.84, "structures_in_PBEsol": {"surface_cell_ang": [[11.25, 0.0], [-4.16, 10.45]], "flat": {"shape": "planar", "raised_atoms": 0, "distances_between_neighbours_ang": [2.52, 3.06], "each_atom's_nearest_in_the_slab_ang": ["O 1.92, O 1.94", "O 1.81, O 1.81, O 1.93", "O 1.86, O 1.98"], "heights_over_the_clean_slab's_highest_atom_but_H_ang": [0.43, 0.44, 0.55], "largest_move_of_a_slab_atom_but_H_ang": 0.71, "bader_charge_e": 3.63, "atoms'_Hirshfeld_moments_muB": [0.0, 0.0, 0.6], "moment_of_the_cell_muB": 4.2, "work_function_eV": 4.44, "binding_within_the_cluster_lifted_off_and_frozen_eV": 4.04, "binding_of_that_frozen_cluster_to_the_slab_eV": 15.0, "distance_to_its_periodic_image_ang": 7.8, "atoms_from_its_middle_ang": ["Mo -1.27 -0.18 -0.04", "Mo 0.74 2.12 -0.03", "Mo 0.53 -1.94 0.07"], "nearest_slab_atoms_ang": ["O 2.54 1.93 0.03", "O -0.10 3.72 0.02", "O -0.90 -3.10 -0.19", "O -3.08 -0.80 -0.22", "O 0.43 1.69 -1.90", "O -0.99 -0.34 -1.95", "O 1.69 -2.15 -1.51", "Ru 1.61 3.38 -1.97", "Ru 1.00 -0.22 -1.68", "Ru -1.60 1.60 -1.76", "Ru 0.53 -3.83 -1.59", "Ru -2.05 -2.04 -1.64", "O 1.83 -4.58 -0.38", "O -3.54 1.42 -1.62", "O -0.76 -2.92 -2.84"]}, "heaped": {"shape": "planar", "raised_atoms": 1, "distances_between_neighbours_ang": [2.27, 2.27, 2.98], "each_atom's_nearest_in_the_slab_ang": ["O 1.96, O 1.98, O 2.12", "O 1.96, O 1.98, O 2.12", "Ru 3.18, O 3.46, O 3.46"], "heights_over_the_clean_slab's_highest_atom_but_H_ang": [0.52, 0.52, 2.0], "largest_move_of_a_slab_atom_but_H_ang": 0.35, "bader_charge_e": 2.45, "atoms'_Hirshfeld_moments_muB": [0.0, 0.0, 0.0], "moment_of_the_cell_muB": 2.8, "work_function_eV": 4.48, "binding_within_the_cluster_lifted_off_and_frozen_eV": 6.53, "binding_of_that_frozen_cluster_to_the_slab_eV": 10.6, "distance_to_its_periodic_image_ang": 9.6, "atoms_from_its_middle_ang": ["Mo 0.60 1.40 -0.49", "Mo -1.08 -1.07 -0.49", "Mo 0.48 -0.33 0.99"], "nearest_slab_atoms_ang": ["O 2.48 1.79 -0.89", "O -0.75 -2.97 -0.89", "O 0.34 1.27 -2.46", "O -1.06 -0.78 -2.46", "O 0.04 3.41 -0.87", "O -3.15 -1.30 -0.87", "Ru 1.46 2.96 -2.29", "Ru -2.21 -2.46 -2.29", "Ru 0.97 -0.66 -2.14", "Ru -1.68 1.14 -2.26"]}, "reacted": {"shape": "planar", "distances_between_neighbours_ang": [2.73, 2.9], "each_atom's_nearest_in_the_slab_ang": ["O 1.87, O 1.96, O 1.97, O 1.99", "O 1.84, O 1.88, O 1.96", "O 1.78, O 1.84, O 1.99"], "heights_over_the_clean_slab's_highest_atom_but_H_ang": [0.66, 0.52, 0.56], "slab_bonds_parted": {"O–Ru": 6}, "largest_move_of_a_slab_atom_but_H_ang": 4.12, "bader_charge_e": 4.98, "atoms'_Hirshfeld_moments_muB": [0.0, 0.0, 0.0], "moment_of_the_cell_muB": 4.2, "work_function_eV": 4.94, "distance_to_its_periodic_image_ang": 7.0, "atoms_from_its_middle_ang": ["Mo 0.23 -1.19 0.08", "Mo 2.02 0.86 -0.06", "Mo -2.24 0.33 -0.02"], "nearest_slab_atoms_ang": ["O -2.86 1.98 0.23", "O 1.28 -0.08 1.35", "O -1.33 -0.71 1.20", "O 0.54 -2.99 -0.31", "O 3.75 1.50 -0.41", "O 1.60 1.06 -1.96", "O 0.25 -1.01 -1.87", "O -2.34 0.74 -1.96", "Ru -3.44 -0.94 -1.76", "Ru 2.28 -0.86 -1.84", "Ru -0.37 0.91 -1.74", "Ru 2.61 2.77 -1.80", "Ru -1.00 -2.59 -1.81", "Ru -2.97 2.67 -1.78", "O 4.23 -0.73 -1.72", "O -1.01 2.78 -1.66"]}}, "lone_adatom": {"binding_against_the_free_atom_eV": {"PBEsol": 5.42, "r²SCAN+rVV10": 4.54, "RPBE": 4.49}, "in_PBEsol": {"each_atom's_nearest_in_the_slab_ang": ["O 1.91, O 1.92, O 1.92"], "heights_over_the_clean_slab's_highest_atom_but_H_ang": [0.0], "largest_move_of_a_slab_atom_but_H_ang": 0.43, "bader_charge_e": 1.55, "atoms'_Hirshfeld_moments_muB": [0.5], "moment_of_the_cell_muB": 1.9, "work_function_eV": 5.1}}, "free_atom's_unpaired_electrons": {"PBEsol": 6.0, "r²SCAN+rVV10": 6.0, "RPBE": 6.0}, "bulk_metal_cohesive_energy_eV": {"PBEsol": 7.12, "r²SCAN+rVV10": 5.99, "RPBE": 5.65}, "clean_slab_in_PBEsol": {"work_function_eV": 5.39}, "other_runs": "Those of the lone adatom, the clean slab and the other references are in this pair's record of two atoms, and each smaller cluster's in its own.", "notes_on_the_results": {"doubts": ["Under the lone adatom, the slab's own moment changed by -5 μB in PBEsol.", "With 2 Mo, a flat structure that was about 2.1 eV lower on the rough settings didn't keep that form as it was relaxed further. So the flat one that is left lies high, and the energies that would rest on it are left out.", "With 1, 2 and 3 Mo a reacted structure lies lower in PBEsol, so the intact ones that the energies use are only metastable.", "The clean slab is magnetic in PBEsol, r²SCAN+rVV10 and RPBE, which may be an artefact, and the energies there include whatever of that magnetism the metal quenches."]}, "run_times": ["relaxations with a learned potential, and not DFT, 4 runs (111 atoms): 3 to 27 s each on one shared H100.", "search for a cluster's structures on the learned potential PET-MAD-S v1.6.0 (111 atoms): 1,575 s on 8 vCPUs (AMD EPYC).", "search for a cluster's structures on the learned potential PET-OMat-S v1.0.0 (111 atoms): 1,443 s on 8 vCPUs (AMD EPYC).", "PBEsol points of a first look at a cluster (first steps chosen on PET-MAD-S v1.6.0, corrected to them), in the DFT code, 5 runs (111 atoms): 135 to 470 s each on 16 vCPUs (AMD EPYC, Intel Xeon).", "PBEsol points of a first look at a cluster (first steps chosen on PET-OMat-S v1.0.0, corrected to them), in the DFT code, 7 runs (111 atoms): 173 to 353 s each on 16 vCPUs (AMD EPYC, Intel Xeon).", "PBEsol points of a first look at a cluster, in the DFT code, 4 runs (111 atoms): 142 to 304 s each on 16 vCPUs (AMD EPYC, Intel Xeon).", "PBEsol points that relax a cluster (first steps chosen on PET-MAD-S v1.6.0, corrected to them), in the DFT code, 3 runs (111 atoms): 122 to 371 s each on 16 vCPUs (AMD EPYC).", "PBEsol points that relax a cluster (first steps chosen on PET-OMat-S v1.0.0, corrected to them), in the DFT code, 2 runs (111 atoms): 858 to 1,028 s each on 16 vCPUs (Intel Xeon).", "PBEsol points that relax a cluster, in the DFT code, 2 runs (111 atoms): 239 to 249 s each on 16 vCPUs (AMD EPYC).", "PBEsol points that relax a cluster, with the search for lower states (first steps chosen on PET-MAD-S v1.6.0, corrected to them), in the DFT code, 2 runs (111 atoms): 725 to 816 s each on 32 vCPUs (AMD EPYC).", "PBEsol points that relax a cluster, with the search for lower states, in the DFT code, 2 runs (111 atoms): 602 to 689 s each on 32 vCPUs (AMD EPYC).", "search for a cluster's structures at the lone adatom's depth, on the learned potential PET-MAD-S v1.6.0 (111 atoms): 276 s on 16 vCPUs (Intel Xeon).", "search for a cluster's structures at the lone adatom's depth, on the learned potential PET-OMat-S v1.0.0 (111 atoms): 224 s on 16 vCPUs (AMD EPYC).", "PBEsol points of a first look at a cluster (first steps chosen on PET-MAD-S v1.6.0, corrected to them), in the DFT code, 3 runs (111 atoms): 44 to 49 s each on one H100.", "PBEsol points of a first look at a cluster (first steps chosen on PET-OMat-S v1.0.0, corrected to them), in the DFT code, 3 runs (111 atoms): 28 to 42 s each on one H100.", "PBEsol points that relax a cluster (first steps chosen on PET-OMat-S v1.0.0, corrected to them), in the DFT code (111 atoms): 99 s on one H100.", "r²SCAN+rVV10 points that relax a cluster, with the search for lower states (first steps chosen on PET-MAD-S v1.6.0, corrected to them), in the DFT code (111 atoms): 694 s on 32 vCPUs (AMD EPYC).", "RPBE points that relax a cluster, with the search for lower states (first steps chosen on PET-MAD-S v1.6.0, corrected to them), in the DFT code (111 atoms): 1,034 s on 32 vCPUs (AMD EPYC).", "RPBE points that relax a cluster, with the search for lower states, in the DFT code, 3 runs (111 atoms): 621 to 1,834 s each on 32 vCPUs (AMD EPYC, Intel Xeon).", "PBEsol single points of a cluster lifted off its slab, with the search for lower states, in the DFT code, 2 runs (3 atoms): 30 to 59 s each on 8 vCPUs (AMD EPYC, Intel Xeon).", "r²SCAN+rVV10 points that relax a cluster, with the search for lower states, in the DFT code (111 atoms): 1,120 s on 32 vCPUs (AMD EPYC)."]}